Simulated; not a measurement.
{"property": "how strain changes a point defect's energies", "host": "wurtzite GaN", "formula": "GaN", "defect": "Fe on a site of Ga paired with Li on a site of Ga", "symbol": "Fe_Ga–Li_Ga", "method": "Plane-wave PAW DFT, in a supercell of 300 sites with one k-point at Γ, Gaussian smearing of 0.01 eV and no symmetry, at 0 K and without vibrations, dispersion or spin–orbit coupling. Each charge starts from its own lowest site, structure and spin, which a search of many sites, rebonded shapes and random moves had found in r²SCAN and HSE06, without strain and with an older build. HSE06 relaxed the atoms to 0.005 eV/Å without strain, and to 0.01 at each strain of the series. DD-r²SCAN and r²SCAN each moved the atoms again, without strain. Each method has its own lattice and elastic constants, and its cutoff's middle is 510 eV in HSE06, 570 eV in DD-r²SCAN and 570 eV in r²SCAN. DD-r²SCAN is a dielectric-dependent global hybrid on r²SCAN, whose 18.4% of exact exchange is the inverse of r²SCAN's optical permittivity. G₀W₀ gives only the slope of the host's gap, on r²SCAN's orbitals and lattice and among 6×6×2 k-points, and warned that its gap or screening isn't converged. Each relaxed cell was searched for lower electronic states, with an open shell's net spin held. A strained one starts from the unstrained structure and magnetic order, so another form may come lower under strain. Dipoles come from the stress less the perfect supercell's, averaged over the defect's own symmetry. Charged formation energies have Kumagai and Oba's correction, with r²SCAN's static permittivity and its slope in the strain. Their dipoles take the band edge's own slope, in place of the program's estimated offset.", "known_error": "Against measurements, and as a share of their mean size, HSE06 missed the volumes of 12 dopants in Si, Ge, GaAs and diamond by 20% on average, the pressure shifts of 16 levels in Si, Ge, GaAs and InP by 19%, and the traceless dipoles of 6 defects in Si and diamond by 26%, with every clear sign right. Most of those levels' shifts are largely the band's own. No other host was checked, and so no oxide or nitride.", "definitions": "Strain and stress are positive in tension. The conventional cell's a lies along x and its b in the plane of x and y, and tensors are listed as xx, yy, zz, yz, xz and xy. The elastic dipole is minus the formation energy's slope in the strain, with the atoms' chemical potentials fixed. The relaxation volume is that energy's slope in the pressure, where 1 Å³ is 6.24 meV/GPa. It's the crystal's change of volume at a fixed number of sites. An atom's listed neighbours are only its nearest, and may leave out bonds that are over about a tenth longer. A charged defect's values depend on where its electrons go, and have the Fermi level tied to the valence band's top unless they name the conduction band. Where a strain splits either edge, dipoles and slopes take its mean, while the series takes the highest valence state and the lowest conduction one. Under biaxial strain the crystal is a film on the named plane with a free face, and under uniaxial stress a bar along the named direction with free sides, both by linear elasticity. Slopes are for the printed orientation under each equivalent plane or direction. The series takes at each sign the one that lowers the energy most, as if the defect could turn. Each charge is oriented and turned by itself, so the difference of two charges' printed slopes needn't be a level's. The values hold only for the printed form and its copies under the host's symmetry. Any form on an unlike site or along an unlike bond (basal instead of along c, or the reverse) wasn't strained, though it can lie close in energy and have slopes of the other sign.", "notes": ["At the charge 0: Another spin lay close in the search, so the spin is uncertain.", "By the search it can also take the charge +1, at which it wasn't strained."], "host_crystal": {"space_group": "P6_3mc", "a_b_c_Å": {"HSE06": [3.185, 3.185, 5.178], "DD-r²SCAN": [3.171, 3.171, 5.157], "r²SCAN": [3.184, 3.184, 5.184]}, "volume_per_atom_Å3": {"HSE06": 11.37, "DD-r²SCAN": 11.23, "r²SCAN": 11.38}, "bulk_modulus_GPa": {"HSE06": 199, "DD-r²SCAN": 209, "r²SCAN": 196}, "elastic_constants_in_HSE06_GPa": {"C11": 368, "C12": 134, "C13": 96, "C33": 402, "C44": 101, "C66": 117}, "band_gap_eV": {"HSE06": 3.22, "DD-r²SCAN": 3.81, "r²SCAN": 2.37}, "gap_under_pressure_meV_per_GPa": {"HSE06": 38.6, "DD-r²SCAN": 37.6, "r²SCAN": 35.7, "G₀W₀": 46.2}, "dipole_to_add_per_unit_charge_for_the_conduction_band_in_HSE06_eV": [5.9, 5.9, 11.2, 0.0, 0.0, 0.0]}, "states": [{"charge": 0, "net_spin_μB": 5, "structure_in_HSE06": {"point_group_within_0.04_Å": "1", "in_words": "One Fe has 4 N at 1.84 to 1.95 Å, and lies on a site of Ga, which in the perfect crystal has 4 neighbours at a mean 1.95 Å. One Li has 2 N at 1.93 to 1.96 Å and 2 N at 2.16 to 2.30 Å, and lies on a site of Ga, which in the perfect crystal has 4 neighbours at a mean 1.95 Å. The largest moments, in μB, are 3.73 on Fe, 0.69 on N, -0.25 on N and 0.15 on N.", "nearest_atoms_Å": ["Fe -0.75 0.51 -1.30", "Li 0.75 -0.51 1.30", "N -0.92 0.62 0.53", "N 0.83 -2.30 0.60", "N 0.82 -0.40 -1.98", "N -0.76 2.35 -1.93", "N -2.35 -0.40 -1.93", "N 0.82 -0.37 3.25", "N 2.60 0.63 0.56"]}, "Bader_charges_and_volumes_in_HSE06": "Fe +1.60 e and 9.3 Å³; Li +0.87 e and 3.2 Å³; the perfect host's Ga +1.69 e and 9.1 Å³; the perfect host's N -1.69 e and 13.7 Å³", "elastic_dipole_eV": {"HSE06": [3.6, 4.4, 2.0, 1.3, -1.2, -0.6], "DD-r²SCAN": [4.3, 5.0, 3.0, 1.3, -1.1, -0.7], "r²SCAN": [1.5, 0.0, 1.0, 1.1, -1.9, -1.3]}, "relaxation_volume_Å3": {"HSE06": 2.7, "DD-r²SCAN": 3.1, "r²SCAN": 0.7}, "slopes_of_the_formation_energy": {"meV_per_%_of_biaxial_strain": {"(0 0 1)": {"HSE06": -70, "DD-r²SCAN": -78, "r²SCAN": -10}}, "meV_per_%_of_strain_under_uniaxial_stress": {"[1 0 0]": {"HSE06": -18, "DD-r²SCAN": -21, "r²SCAN": -13}, "[1 1 0]": {"HSE06": -19, "DD-r²SCAN": -21, "r²SCAN": 16}, "[0 1 0]": {"HSE06": -34, "DD-r²SCAN": -37, "r²SCAN": -13}}}}, {"charge": -1, "net_spin_μB": 4, "structure_in_HSE06": {"point_group_within_0.04_Å": "m", "in_words": "One Fe has 4 N at 1.86 to 1.96 Å, and lies on a site of Ga, which in the perfect crystal has 4 neighbours at a mean 1.95 Å. One Li has 3 N at 1.97 to 2.00 Å and 1 N at 2.33 Å, and lies 0.16 Å from a site of Ga, which in the perfect crystal has 4 neighbours at a mean 1.95 Å. The largest moments, in μB, are 3.82 on Fe, -0.36 on N, 0.14 on N and 0.13 on N.", "nearest_atoms_Å": ["Fe -0.85 0.49 -1.30", "Li 0.85 -0.49 1.30", "N -1.06 0.61 0.54", "N 0.72 -0.41 -1.97", "N -0.87 2.35 -1.94", "N -2.47 -0.42 -1.94", "N 0.70 -2.33 0.61", "N 2.37 0.56 0.61", "N 0.70 -0.40 3.29"]}, "Bader_charges_and_volumes_in_HSE06": "Fe +1.61 e and 9.3 Å³; Li +0.87 e and 3.0 Å³", "elastic_dipole_eV": {"HSE06": [1.9, 2.6, 3.3, 0.6, -1.0, 0.6], "DD-r²SCAN": [2.3, 3.1, 4.2, 0.5, -0.9, 0.6], "r²SCAN": [-0.2, 1.0, 1.7, 0.8, -1.5, 1.1]}, "relaxation_volume_Å3": {"HSE06": 2.1, "DD-r²SCAN": 2.4, "r²SCAN": 0.7}, "relaxation_volume_with_the_Fermi_level_at_the_conduction_band_Å3": {"HSE06": -4.1, "DD-r²SCAN": -3.6, "r²SCAN": -5.1}, "slopes_of_the_formation_energy": {"meV_per_%_of_biaxial_strain": {"(0 0 1)": {"HSE06": -30, "DD-r²SCAN": -34, "r²SCAN": 0}}, "meV_per_%_of_strain_under_uniaxial_stress": {"[1 0 0], [0 1 0]": {"HSE06": -5, "DD-r²SCAN": -7, "r²SCAN": 8}, "[1 1 0]": {"HSE06": -19, "DD-r²SCAN": -21, "r²SCAN": -16}}}}, {"charge": -2, "net_spin_μB": 5, "structure_in_HSE06": {"point_group_within_0.04_Å": "m", "in_words": "One Fe has 4 N at 1.88 to 2.02 Å, and lies on a site of Ga, which in the perfect crystal has 4 neighbours at a mean 1.95 Å. One Li has 4 N at 2.03 to 2.08 Å, and lies on a site of Ga, which in the perfect crystal has 4 neighbours at a mean 1.95 Å. The largest moments, in μB, are 4.02 on Fe, 0.24 on N, 0.14 on N and 0.14 on N.", "nearest_atoms_Å": ["Fe -0.78 0.45 1.28", "Li 0.78 -0.45 -1.28", "N 0.79 -0.46 0.80", "N -0.80 2.34 0.68", "N -2.43 -0.47 0.68", "N -0.81 0.47 3.29", "N 2.45 0.51 -1.93", "N -0.89 0.51 -1.93", "N 0.79 -2.38 -1.93"]}, "Bader_charges_and_volumes_in_HSE06": "Fe +1.59 e and 9.5 Å³; Li +0.87 e and 3.0 Å³", "elastic_dipole_eV": {"HSE06": [2.3, 2.5, 5.6, -0.2, 0.3, 0.2], "DD-r²SCAN": [2.4, 2.7, 5.9, -0.2, 0.3, 0.2], "r²SCAN": [1.3, 1.5, 5.2, -0.2, 0.3, 0.2]}, "relaxation_volume_Å3": {"HSE06": 2.8, "DD-r²SCAN": 2.8, "r²SCAN": 2.2}, "relaxation_volume_with_the_Fermi_level_at_the_conduction_band_Å3": {"HSE06": -9.6, "DD-r²SCAN": -9.2, "r²SCAN": -9.3}, "slopes_of_the_formation_energy": {"meV_per_%_of_biaxial_strain": {"(0 0 1)": {"HSE06": -21, "DD-r²SCAN": -23, "r²SCAN": -3}}, "meV_per_%_of_strain_under_uniaxial_stress": {"[1 0 0], [0 1 0]": {"HSE06": -5, "DD-r²SCAN": -6, "r²SCAN": 1}, "[1 1 0]": {"HSE06": -11, "DD-r²SCAN": -11, "r²SCAN": -5}}}}], "levels": [{"transition": "(0/-1)", "above_the_valence_band_eV": {"HSE06": 0.67, "DD-r²SCAN": 0.92, "r²SCAN": 0.32}, "growth_of_its_distance_from_the_valence_band_meV_per_GPa": {"HSE06": -3, "DD-r²SCAN": -4, "r²SCAN": 0}, "growth_of_its_distance_from_the_conduction_band_meV_per_GPa": {"HSE06": 42, "DD-r²SCAN": 42, "r²SCAN": 36}}, {"transition": "(-1/-2)", "notes": ["These charges' lowest forms are different centres, on unlike sites, along unlike axes or with their parts exchanged. So this level and its shifts hold only if the defect can move from one to the other."], "above_the_valence_band_eV": {"HSE06": 1.36, "DD-r²SCAN": 1.59, "r²SCAN": 1.2}, "growth_of_its_distance_from_the_valence_band_meV_per_GPa": {"HSE06": 4, "DD-r²SCAN": 2, "r²SCAN": 9}, "growth_of_its_distance_from_the_conduction_band_meV_per_GPa": {"HSE06": 34, "DD-r²SCAN": 35, "r²SCAN": 26}}], "agreement_of_the_methods": "Each of the defect's volumes and slopes has 3 methods. Of the 18 that aren't close to zero, they differ on the sign of 3 (the uniaxial slope for the charge 0 on [1 1 0], the biaxial slope for the charge -1 on (0 0 1) and the uniaxial slope for the charge -1 on [1 0 0]), and their range is a median 69% of the largest size. They differ on the order of the charges' volumes.", "series_in_HSE06": {"hydrostatic_pressure": {"volume_change_%": [-1.5, 0.0, 1.5], "pressure_GPa": [3.09, 0.0, -2.88], "band_gap_eV": [3.341, 3.225, 3.11], "charge_0": {"change_in_formation_energy_meV": [43, 0, -56], "mean_distance_from_Fe_to_its_4_nearest_N_Å": [1.907, 1.919, 1.931], "mean_distance_from_Li_to_its_2_nearest_N_Å": [1.934, 1.944, 1.953]}, "charge_-1": {"change_in_formation_energy_meV": [33, 0, -46], "mean_distance_from_Fe_to_its_4_nearest_N_Å": [1.917, 1.929, 1.94], "mean_distance_from_Li_to_its_3_nearest_N_Å": [1.965, 1.979, 1.993]}, "charge_-2": {"change_in_formation_energy_meV": [46, 0, -56], "mean_distance_from_Fe_to_its_4_nearest_N_Å": [1.956, 1.965, 1.974], "mean_distance_from_Li_to_its_4_nearest_N_Å": [2.023, 2.044, 2.065]}, "(0/-1)_above_the_valence_band_eV": [0.662, 0.672, 0.682], "(-1/-2)_between_different_centres_above_the_valence_band_eV": [1.375, 1.362, 1.352]}, "biaxial_strain_on_(0 0 1)": {"strain_%": [-2.0, -1.0, 0.0, 1.0, 2.0], "stress_GPa": [-9.77, -4.71, 0.0, 4.37, 8.4], "volume_change_per_unit_strain": 1.52, "band_gap_eV": [3.321, 3.282, 3.225, 3.094, 2.944], "rise_of_the_valence_top_beyond_its_mean_slope_meV": [15, 4, 0, 62, 137], "charge_0": {"change_in_formation_energy_meV": [61, 51, 0, -87, -205], "mean_distance_from_Fe_to_its_4_nearest_N_Å": [1.897, 1.908, 1.919, 1.93, 1.94], "mean_distance_from_Li_to_its_2_nearest_N_Å": [1.923, 1.933, 1.944, 1.954, 1.965]}, "charge_-1": {"change_in_formation_energy_meV": [-16, 11, 0, -105, -247], "mean_distance_from_Fe_to_its_4_nearest_N_Å": [1.907, 1.918, 1.929, 1.94, 1.951], "mean_distance_from_Li_to_its_3_nearest_N_Å": [1.95, 1.964, 1.979, 1.994, 2.009]}, "charge_-2": {"change_in_formation_energy_meV": [-31, 3, 0, -154, -353], "mean_distance_from_Fe_to_its_4_nearest_N_Å": [1.944, 1.954, 1.965, 1.976, 1.987], "mean_distance_from_Li_to_its_4_nearest_N_Å": [2.0, 2.021, 2.044, 2.067, 2.09]}, "(0/-1)_above_the_valence_band_eV": [0.595, 0.632, 0.672, 0.654, 0.63], "(-1/-2)_between_different_centres_above_the_valence_band_eV": [1.347, 1.354, 1.362, 1.312, 1.257]}, "uniaxial_stress_along_[1 0 0]_unless_another_is_named": {"strain_%": [-1.0, 0.0, 1.0], "stress_GPa": [-3.15, 0.0, 3.02], "volume_change_per_unit_strain": 0.52, "band_gap_eV": [3.206, 3.225, 3.166], "rise_of_the_valence_top_beyond_its_mean_slope_meV": [39, 0, 36], "charge_0": {"direction": ["[1 0 0]", null, "[0 1 0]"], "change_in_formation_energy_meV": [11, 0, -39], "mean_distance_from_Fe_to_its_4_nearest_N_Å": [1.915, 1.919, 1.923], "mean_distance_from_Li_to_its_2_nearest_N_Å": [1.941, 1.944, 1.948]}, "charge_-1": {"direction": ["[1 0 0]", null, "[1 1 0]"], "change_in_formation_energy_meV": [-40, 0, -59], "mean_distance_from_Fe_to_its_4_nearest_N_Å": [1.925, 1.929, 1.933], "mean_distance_from_Li_to_its_3_nearest_N_Å": [1.975, 1.979, 1.987]}, "charge_-2": {"direction": ["[1 0 0]", null, "[1 1 0]"], "change_in_formation_energy_meV": [-77, 0, -86], "mean_distance_from_Fe_to_its_4_nearest_N_Å": [1.962, 1.965, 1.969], "mean_distance_from_Li_to_its_4_nearest_N_Å": [2.036, 2.044, 2.052]}, "(0/-1)_above_the_valence_band_eV": [0.621, 0.672, 0.653], "(-1/-2)_between_different_centres_above_the_valence_band_eV": [1.325, 1.362, 1.335]}}, "run_times": ["HSE06 relaxation and search for lower states of the perfect supercell, in the DFT code (300 atoms): 44 s on one H100.", "HSE06 relaxation and search for lower states, in the DFT code, 3 runs (300 atoms): 65 to 79 s each on one H100.", "HSE06 relaxations and searches for lower states under strain of the perfect supercell, in the DFT code, 5 runs (300 atoms): 83 to 145 s each on one H200.", "HSE06 relaxations and searches for lower states under strain, in the DFT code, 3 runs (300 atoms): 327 to 487 s each on one H100.", "DD-r²SCAN relaxation and search for lower states of the perfect supercell, in the DFT code (300 atoms): 58 s on one H200.", "DD-r²SCAN relaxation and search for lower states, in the DFT code, 3 runs (300 atoms): 61 to 120 s each on one H100.", "r²SCAN relaxation and search for lower states of the perfect supercell, in the DFT code (300 atoms): 103 s on 32 vCPUs (AMD EPYC).", "r²SCAN relaxation and search for lower states, in the DFT code, 3 runs (300 atoms): 216 to 497 s each on 32 vCPUs (AMD EPYC 9755)."]}